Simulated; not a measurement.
{"formula": "NbRu6In5", "space_group": "Cmmm", "property": "plasma frequency and Fermi velocity", "method": {"name": "r²SCAN", "program": "The DFT code and BoltzTraP2 26.3.1", "known_error": "In our tests on 28 metals, its plasma frequencies missed the measured ones by 13% in the median and were mostly too high, most of all in the magnets Fe and FeSn, at 1.7 and 2.6 times the measured."}, "notes": ["BoltzTraP2 interpolated the bands from 1222 irreducible k-points. The sums over the Fermi surface are at 300 K, without spin–orbit coupling. The plasma frequency is Drude's, unscreened. All electrons are taken to have one mean free path λ, which isn't calculated. Correlations that make electrons heavier are left out."], "values": {"plasma_frequency_eV": 4.11, "rms_fermi_velocity_1e5_m_per_s": 4.23, "resistivity_times_mean_free_path_1e-16_ohm_m2": 13.4, "lowest_plasma_frequency_eV": 3.66, "highest_plasma_frequency_eV": 4.73, "resistivity_times_mean_free_path_along_best_axis_1e-16_ohm_m2": 10.7, "resistivity_times_mean_free_path_along_worst_axis_1e-16_ohm_m2": 15.6}, "structure": {"cell": {"a": 4.509, "b": 13.506, "c": 6.403}, "sites": [["Nb", "2a", 0, 0, 0], ["Ru", "4l", 0, 0.5, 0.2454], ["Ru", "8n", 0, 0.164, 0.2459], ["In", "2d", 0, 0, 0.5], ["In", "4i", 0, 0.3341, 0], ["In", "4j", 0, 0.3332, 0.5]], "relaxed_in": "r²SCAN", "starting_structure": "a guess, made by putting other elements into a known structure and scaling its cell"}, "ground_state": {"method": "r²SCAN", "program": "dft", "energy_above_hull_meV_per_atom": 105, "magnetic_order": "none"}, "notes_on_the_results": {"notes": ["The plasma frequency is 4.73 eV along a, 3.87 along c and 3.66 along b, with a root mean square of 4.11. On their own k-mesh, these sums have 0.59 states per eV and atom at the Fermi level.", "The resistivity times λ is 10.7 × 10⁻¹⁶ Ω m² along a, 15.2 along c and 15.6 along b, with a harmonic mean of 13.4."]}, "run_times": {"this_property": ["r²SCAN single point with band energies, 7 runs (12 atoms, 216 k-points): from 10 s (bands at 80 k-points) to 51 s (bands at 1,222 k-points) on 16 vCPUs, summing to 3.0 min.", "BoltzTraP2, band interpolation and Boltzmann transport, 4 runs (12 atoms, 9 bands): from 4 s (80 irreducible k-points) to 10 s (1,222 irreducible k-points) on 4 vCPUs (AMD EPYC), summing to 25 s.", "Together these used 49 vCPU-minutes."]}}